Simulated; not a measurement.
{"material": "I4/mcm CuAl₂(110) on Fm-3m K₂Te(111)", "family": "metals on semiconductors and insulators", "design": {"substrate": "K2Te", "film": "CuAl2", "fit": 1}, "method": "One abrupt interface between two stoichiometric slabs in vacuum, at 0 K, with the film strained to the substrate. Indices are on the axes of each space group's standard setting. Each crystal was relaxed beforehand in r²SCAN+rVV10 in VASP. The learned potential PET-MAD ranked its faces and endings, and with D3 chose the arrangement, and but for magnetic metals and some other magnets set the film's thinning and inner displacements and each slab's far face, which DFT holds as they are. r²SCAN+rVV10 in our DFT code (PAW, 480 eV, dipole correction) relaxed up to 6 Å on each side of the interface, and the same atoms of each slab alone, for up to three pairs of endings. The values are those of the pair with the highest work of separation less the cost of its two cuts, which is the potential's less what the bare slabs gain in DFT. Band edges are those of the unstrained bulk crystals in HSE06, plus any spin–orbit shift from r²SCAN in VASP, lined up by the atoms' potentials in each slab's middle, and followed to the interface along any field there.", "check_against_measurements": {"summary": "The barriers were compared with published measurements on 249 pairs, whatever face was measured and with a pair's two barriers related by its measured gap, and were 0.45 eV off for electrons and 0.53 for holes (root mean square), with the largest misses on wide gaps. Their differences between two substrates under one metal beat predicting none, though for electrons only narrowly without the gaps of over 5 eV, but those between two metals on one substrate didn't: they were 0.44 eV off against 0.38, though 70% of those measured at 0.2 eV or more had the right sign. The works were compared with those of 62 pairs, mostly from liquid drops on ceramics or glass and then raised by 28% (the median by which the solid metals' calculated surface energies exceed their liquids' measured surface tensions), and were 0.76 J/m² too high on average, most of all on nitrides, SiC and diamond, and their differences were worse than predicting none (1.04 against 0.54 J/m²). The dipole is unchecked. Where two metals' barriers were calculated to differ by 0.65 eV or more, the measured difference was typically a third of that, so a ranking of metals is the calculation's, and may not hold in real contacts. The 25 electron barriers that were calculated at 0.6 eV or less, with 1.5 eV or more for holes, were 0.5 eV too low on average. About a fifth of the library was added after this comparison: most of its magnets, ordered alloys and semimetals, every crystal of over 24 atoms, and those with Pr, Nd or a noble gas. Eleven electron barriers with those metals, seven of them Cr's, were then 0.77 eV off, or 0.43 without Cr on BN, which was 2.2 eV too low. Three more were stopped unfinished.", "properties": {"electron barrier": {"bar": "missed, with an error in a change of substrate of 0.63 eV, against a bar of 0.40 and 1.31 for predicting no change", "least_change_taken_as_resolved": "0.65 eV"}, "hole barrier": {"bar": "missed, with an error in a change of substrate of 0.80 eV, against a bar of 0.40 and 1.71 for predicting no change", "least_change_taken_as_resolved": "0.8 eV"}}, "failed": {"a barrier's change between two metals on one substrate": "an error of 0.44 eV, against a bar of 0.40 and 0.38 for predicting no change", "work of separation": "an error in a change of 1.04 J/m², against a bar of 0.45 and 0.54 for predicting no change"}}, "known_limit": "Against measurements of liquid metals on crystals with a gap, this method's works of separation did worse than predicting no change. They are those of ideal, clean faces, and can be many times the measured ones, above all on diamond, SiC and nitrides. Our DFT code often warns that a k-mesh, which is shifted off Γ, lacks the crystal's symmetry. For 107 bulk crystals with that warning, the HSE06 gaps were within 0.1 eV of VASP's. Its effect on the slabs is untested.", "warnings": ["Nothing tests how far the two crystals would react in time, or whether this interface could be grown. Other faces, endings or oxygen contents can give very different values."], "substrate": {"formula": "K2Te", "space_group": "Fm-3m", "lattice_lengths_A": [8.131, 8.131, 8.131], "face": "(111)", "cells_in_the_ending": 1, "outer_planes_before_relaxing": "K, Te at 1.2 Å, K at 2.3 Å", "on_the_relaxed_bare_face": "each element's outermost atom lies at a depth of 0.0 Å for K and 1.1 Å for Te", "hse06_gap_eV": 2.78, "r2scan_rvv10_gap_without_spin_orbit_coupling_eV": 2.53, "spin_orbit_coupling_included": true, "bare_ionisation_energy_eV": 3.86, "bare_electron_affinity_eV": 1.08}, "film": {"formula": "CuAl2", "space_group": "I4/mcm", "lattice_lengths_A": [5.99, 5.99, 4.791], "face": "(110)", "cells_in_the_ending": 1, "outer_planes_before_relaxing": "Al, Cu₂ at 0.8 Å, Al at 1.5 Å, Al₂ at 2.9 Å", "on_the_relaxed_bare_face": "each element's outermost atom lies at a depth of 0.0 Å for Al and 0.4 Å for Cu", "note": "The lattice lengths are the unstrained crystal's, and the bare levels the strained film's.", "bare_work_function_eV": 4.54}, "fit": "4 cells of CuAl₂(110) on 3 of K₂Te(111), with [1-11] along [1-21], in 85.9 Å² and 108 atoms; the film is strained by +3.9% and +1.8% in the plane and −2.3% along its normal", "values": {"electron_barrier_eV": 1.35, "hole_barrier_eV": 1.43, "work_of_separation_J_per_m2": 0.38, "shortest_distance_across_A": 2.87, "interface_dipole_eV": 2.1}, "standard_errors": {}, "definitions": {"electron_barrier_eV": "The substrate's conduction edge less the Fermi level.", "hole_barrier_eV": "The Fermi level less the substrate's valence edge.", "work_of_separation_J_per_m2": "The energy to part the interface into two relaxed slabs, with the film still strained.", "shortest_distance_across_A": "The shortest distance between an atom of the substrate and one of the film.", "interface_dipole_eV": "How far joining raises the film's levels against the substrate's, from where a common vacuum level puts them."}, "search": ["the learned potential PET-MAD, with D3's dispersion, relaxed 32 placings of 2 pairs of endings, and has a work of separation of 0.43 J/m² for this one", "K₂Te ends, before relaxing and in one cell of its face, in K, Te at 1.2 Å, K at 2.3 Å", "CuAl₂ ends, before relaxing and in one cell of its face, in Al, Cu₂ at 0.8 Å, Al at 1.5 Å, Al₂ at 2.9 Å"], "other_endings": ["in the same DFT with CuAl₂ ending in Al₂, Al at 1.3 Å, Cu₂ at 2.1 Å, Al at 2.9 Å, which ranks 0.07 J/m² behind: electron barrier 1.30 eV, hole barrier 1.48 eV, dipole +2.22 eV and work of separation 0.30 J/m², with a bare work function of 4.61 eV for CuAl₂ and Al–Te nearest across (its joined cell's furthest atom, of Te, moved 0.85 Å)"], "bonding": "shortest distance across 2.87 Å (Al–Te, the film's atom first); contacts within 1.17 times their covalent radii and 0.7 Å of both atoms' shortest: Al–Te 1.2 per nm² at 2.87 Å, Al–K 3.5 per nm² at 3.15–3.45 Å, Cu–K 7.0 per nm² at 3.15–3.82 Å", "structure": {"cell_A": [[0.0, 9.959, 0.0], [-8.624, -4.979, 0.0], [0.0, 0.0, 43.2]], "symbols": "K Te K K Te K K Te K K Te K K Te K K Te K K Te K K Te K K Te K K Te K K Te K K Te K Al Al Al Cu Cu Al Al Al Al Cu Cu Al Al Al Al Cu Cu Al Al Al Al Cu Cu Al Al Al Al Cu Cu Al Al Al Al Cu Cu Al Al Al Al Cu Cu Al Al Al Al Cu Cu Al Al Al Al Cu Cu Al Al Al Al Cu Cu Al Al Al Al Cu Cu Al Al Al Al Cu Cu Al", "substrate_atoms": 36, "positions_from_the_learned_potential_A": [[-5.75, 3.32, 6.92], [-5.75, 0.0, 8.02], [-2.87, 1.67, 9.24], [-5.75, -0.0, 11.57], [-2.87, 1.66, 12.74], [-5.75, 3.32, 13.92], [-2.87, 1.66, 16.27], [-5.75, 3.32, 17.44], [-5.75, -0.0, 18.61], [-5.78, 3.28, 20.92], [-5.71, 0.06, 22.04], [-2.69, 1.54, 23.05], [-0.0, 3.32, 6.92], [-8.62, -4.98, 8.02], [-5.74, -3.31, 9.24], [0.0, 0.0, 11.57], [-5.75, -3.32, 12.74], [-8.62, -1.66, 13.92], [-5.75, -3.32, 16.27], [0.0, 3.32, 17.44], [0.0, 0.0, 18.61], [-8.58, -1.69, 21.0], [-8.53, 4.95, 22.01], [-5.76, -3.16, 23.04], [-2.88, -1.66, 6.92], [-2.87, 4.98, 8.02], [-8.62, 1.67, 9.24], [-2.87, 4.98, 11.57], [0.0, 6.64, 12.74], [-2.87, 8.3, 13.92], [0.0, 6.64, 16.27], [-2.87, -1.66, 17.44], [-2.87, 4.98, 18.61], [-2.87, -1.64, 21.0], [-3.02, 4.87, 22.3], [-0.09, 6.58, 22.92], [-4.31, 0.73, 36.28], [-2.93, -1.66, 36.28], [-5.78, -1.71, 34.88], [-3.62, 2.02, 34.21], [-5.78, 0.78, 34.21], [-3.62, -0.47, 33.53], [-6.46, -0.52, 32.15], [-5.09, -2.9, 32.15], [-3.62, -0.47, 30.81], [-5.77, 0.79, 30.1], [-3.62, 2.03, 30.11], [-5.77, -1.72, 29.4], [-4.31, 0.75, 28.06], [-2.93, 8.26, 28.08], [-5.8, -1.71, 26.66], [-3.63, 6.98, 25.96], [-5.75, 5.77, 26.02], [-3.64, -0.5, 25.67], [-4.31, 5.71, 36.28], [-2.93, 3.32, 36.28], [-5.78, 3.27, 34.88], [-3.62, 7.0, 34.21], [-5.78, 5.76, 34.21], [-3.62, 4.51, 33.53], [-6.46, 4.46, 32.15], [-5.09, 2.08, 32.15], [-3.62, 4.51, 30.81], [-5.77, 5.76, 30.11], [-3.63, 7.0, 30.12], [-5.75, 3.28, 29.31], [-4.3, 5.7, 28.05], [-2.93, 3.33, 28.05], [-5.62, 3.35, 26.49], [-3.59, 2.03, 26.01], [-5.76, 0.78, 25.95], [-3.56, 4.55, 25.08], [-0.0, 3.22, 36.28], [-7.25, -4.15, 36.28], [-1.47, 0.78, 34.88], [-7.93, -0.47, 34.21], [-1.47, 3.27, 34.21], [-7.94, -2.96, 33.53], [-2.15, 1.97, 32.15], [-0.78, -0.41, 32.15], [-7.93, -2.96, 30.81], [-1.47, 3.26, 30.12], [-7.94, -0.47, 30.12], [-1.46, 0.78, 29.41], [-0.03, 3.24, 28.08], [-7.23, -4.16, 28.07], [-1.47, 0.75, 26.66], [-7.92, 4.51, 25.96], [-1.47, 8.22, 25.99], [-7.97, -2.96, 25.68], [-0.0, 8.2, 36.28], [-7.25, 0.83, 36.28], [-1.47, 5.76, 34.88], [-7.93, 4.51, 34.21], [-1.47, 8.25, 34.21], [-7.94, 2.02, 33.53], [-2.15, 6.95, 32.15], [-0.78, 4.57, 32.15], [-7.93, 2.02, 30.81], [-1.47, 8.24, 30.12], [-7.91, 4.51, 30.1], [-1.48, 5.75, 29.35], [-0.03, 8.25, 28.11], [-7.21, 0.77, 28.11], [-1.58, 5.69, 26.58], [-7.95, -0.47, 26.0], [-1.48, 3.26, 25.96], [-7.9, 2.04, 25.92]], "relaxed_positions_A": [[-5.75, 3.32, 6.92], [-5.75, 0.0, 8.02], [-2.87, 1.67, 9.24], [-5.75, 0.0, 11.57], [-2.87, 1.66, 12.74], [-5.75, 3.32, 13.92], [-2.87, 1.66, 16.27], [-5.75, 3.32, 17.44], [-5.75, 0.0, 18.61], [-5.78, 3.28, 20.95], [-5.73, 0.04, 22.02], [-2.72, 1.55, 23.04], [-0.0, 3.32, 6.92], [-8.62, -4.98, 8.02], [-5.74, -3.31, 9.24], [0.0, 0.0, 11.57], [-5.75, -3.32, 12.74], [-8.62, -1.66, 13.92], [-5.75, -3.32, 16.27], [0.0, 3.32, 17.44], [0.0, 0.0, 18.61], [-8.59, -1.7, 20.98], [-8.56, 4.94, 22.0], [-5.76, -3.18, 23.03], [-2.88, -1.66, 6.92], [-2.87, 4.98, 8.02], [-8.62, 1.67, 9.24], [-2.87, 4.98, 11.57], [0.0, 6.64, 12.74], [-2.87, 8.3, 13.92], [0.0, 6.64, 16.27], [-2.87, -1.66, 17.44], [-2.87, 4.98, 18.61], [-2.89, -1.64, 20.98], [-3.01, 4.88, 22.28], [-0.09, 6.57, 22.89], [-4.31, 0.73, 36.3], [-2.93, -1.66, 36.31], [-5.78, -1.71, 34.91], [-3.62, 2.02, 34.23], [-5.78, 0.78, 34.23], [-3.62, -0.47, 33.55], [-6.46, -0.52, 32.17], [-5.09, -2.9, 32.17], [-3.62, -0.47, 30.84], [-5.77, 0.79, 30.12], [-3.62, 2.03, 30.14], [-5.77, -1.71, 29.44], [-4.29, 0.76, 28.08], [-2.95, 8.25, 28.09], [-5.78, -1.73, 26.69], [-3.63, 6.98, 25.99], [-5.75, 5.76, 26.01], [-3.63, -0.5, 25.66], [-4.31, 5.71, 36.3], [-2.93, 3.32, 36.31], [-5.78, 3.27, 34.91], [-3.62, 7.0, 34.23], [-5.78, 5.76, 34.23], [-3.62, 4.51, 33.55], [-6.46, 4.46, 32.17], [-5.09, 2.08, 32.17], [-3.62, 4.51, 30.84], [-5.77, 5.76, 30.14], [-3.63, 7.0, 30.14], [-5.76, 3.28, 29.38], [-4.3, 5.71, 28.06], [-2.92, 3.33, 28.06], [-5.64, 3.34, 26.51], [-3.59, 2.04, 26.03], [-5.76, 0.79, 25.98], [-3.54, 4.57, 25.09], [-0.0, 3.22, 36.3], [-7.25, -4.15, 36.31], [-1.47, 0.78, 34.91], [-7.93, -0.46, 34.23], [-1.47, 3.27, 34.23], [-7.93, -2.95, 33.55], [-2.15, 1.97, 32.17], [-0.78, -0.41, 32.17], [-7.93, -2.96, 30.84], [-1.47, 3.26, 30.14], [-7.94, -0.47, 30.14], [-1.46, 0.78, 29.44], [-0.04, 3.24, 28.08], [-7.21, -4.17, 28.08], [-1.47, 0.78, 26.69], [-7.91, 4.52, 25.99], [-1.46, 8.23, 26.02], [-7.96, -2.95, 25.66], [-0.0, 8.2, 36.3], [-7.25, 0.83, 36.31], [-1.47, 5.76, 34.91], [-7.93, 4.51, 34.23], [-1.47, 8.25, 34.23], [-7.93, 2.02, 33.55], [-2.15, 6.95, 32.17], [-0.78, 4.57, 32.17], [-7.93, 2.02, 30.84], [-1.47, 8.24, 30.13], [-7.91, 4.51, 30.13], [-1.48, 5.74, 29.39], [-0.03, 8.26, 28.12], [-7.22, 0.76, 28.12], [-1.55, 5.71, 26.6], [-7.94, -0.47, 26.02], [-1.48, 3.28, 25.98], [-7.9, 2.04, 25.9]], "largest_force_eV_per_A": 0.029}, "run_times": ["structure search with the learned potential PET-MAD and D3 (108 atoms): 142 s on 16 vCPUs (AMD EPYC).", "r²SCAN+rVV10 potentials and edges of a bulk crystal in our DFT code (3 atoms): 7 s on 16 vCPUs (AMD EPYC).", "HSE06 band edges of a bulk crystal in our DFT code (3 atoms): 6 s on 16 vCPUs (AMD EPYC).", "r²SCAN+rVV10 relaxation of a slab in our DFT code, 5 runs (36 to 108 atoms): 18 to 128 s each on 16 vCPUs (AMD EPYC).", "r²SCAN+rVV10 single point of a slab in our DFT code, 5 runs (36 to 108 atoms): 41 to 200 s each on 16 vCPUs (AMD EPYC)."]}